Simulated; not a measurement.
{"formula": "La2Sc3Si4", "space_group": "Pnma", "property": "plasma frequency and Fermi velocity", "method": {"name": "r²SCAN", "program": "The DFT code and BoltzTraP2 26.3.1", "known_error": "In our tests on 28 metals, its plasma frequencies missed the measured ones by 13% in the median and were mostly too high, most of all in the magnets Fe and FeSn, at 1.7 and 2.6 times the measured."}, "notes": ["BoltzTraP2 interpolated the bands from 855 irreducible k-points. The sums over the Fermi surface are at 300 K, without spin–orbit coupling. The plasma frequency is Drude's, unscreened. All electrons are taken to have one mean free path λ, which isn't calculated. Correlations that make electrons heavier are left out."], "values": {"plasma_frequency_eV": 1.45, "rms_fermi_velocity_1e5_m_per_s": 1.56, "resistivity_times_mean_free_path_1e-16_ohm_m2": 39.7, "lowest_plasma_frequency_eV": 1.24, "highest_plasma_frequency_eV": 1.62, "resistivity_times_mean_free_path_along_best_axis_1e-16_ohm_m2": 34.0, "resistivity_times_mean_free_path_along_worst_axis_1e-16_ohm_m2": 50.8}, "structure": {"cell": {"a": 7.308, "b": 14.327, "c": 7.635}, "sites": [["La", "8d", 0.012, 0.098, 0.1716], ["Sc", "4c", 0.3413, 0.25, 0.9953], ["Sc", "8d", 0.1718, 0.1258, 0.6747], ["Si", "4c", 0.2099, 0.25, 0.3863], ["Si", "4c", 0.4681, 0.25, 0.6295], ["Si", "8d", 0.1491, 0.5398, 0.463]], "relaxed_in": "r²SCAN", "starting_structure": "a guess, made by putting other elements into another crystal's structure, and relaxing or resizing it with learned potentials"}, "ground_state": {"method": "r²SCAN", "program": "dft", "energy_above_hull_meV_per_atom": 0, "magnetic_order": "none"}, "notes_on_the_results": {"notes": ["The plasma frequency is 1.62 eV along c, 1.45 along a and 1.24 along b, with a root mean square of 1.45. On their own k-mesh, these sums have 0.74 states per eV and atom at the Fermi level.", "The resistivity times λ is 34.0 × 10⁻¹⁶ Ω m² along c, 37.6 along a and 50.8 along b, with a harmonic mean of 39.7."]}, "run_times": {"this_property": ["r²SCAN single point with band energies, 10 runs (36 atoms, 64 k-points): from 22 s (bands at 27 k-points) to 2.6 min (bands at 343 k-points) on 16 vCPUs, summing to 12 min.", "BoltzTraP2, band interpolation and Boltzmann transport, 5 runs (36 atoms, 16 bands): from 3 s (27 irreducible k-points) to 10 s (855 irreducible k-points) on 4 vCPUs (AMD EPYC), summing to 24 s.", "Together these used 3.1 vCPU-hours."]}}